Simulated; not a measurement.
{"series": "Pairs of Sn on a site of Hf with a defect on a site of O in monoclinic HfO2, at the charge 0", "what_changes": "the partner", "about": "These values are gathered from the members' own records, and the series may have further members that aren't given here. A pair of members is compared in the methods that have both. The methods disagree on it if two put it in opposite orders, each by more than any stated margin, and it's otherwise too close to tell if one is within that margin. Signs are counted likewise. A percentage is null where the mean size is within the margin. Agreement between methods doesn't show that they're right.", "quantities": [{"quantity": "the relaxation volume, in Å³", "methods_and_checks": ["Plane-wave PAW DFT, from supercells' stresses, with each method on its own lattice. Against measurements, and as a share of their mean size, HSE06 missed the volumes of 12 dopants in Si, Ge, GaAs and diamond by 20% on average, the pressure shifts of 16 levels in Si, Ge, GaAs and InP by 19%, and the traceless dipoles of 6 defects in Si and diamond by 26%, with every clear sign right. Most of those levels' shifts are largely the band's own. No other host was checked, and so no oxide or nitride."], "members": [{"member": "S on a site of O", "HSE06": 8.1, "DD-r²SCAN": 7.4, "r²SCAN": 7.9}, {"member": "a vacancy of O", "HSE06": 0.1, "DD-r²SCAN": -1.2, "r²SCAN": -0.6}], "agreement": {"margin": 0.7, "all methods": {"on_each_member's_sign": {"agree": 1, "disagree": 0, "too_close_to_tell": 1}, "on_each_pair's_order": {"agree": 1, "disagree": 0}}, "DD-r²SCAN against HSE06": {"on_each_member's_sign": {"agree": 1, "disagree": 0, "too_close_to_tell": 1}, "on_each_pair's_order": {"agree": 1, "disagree": 0}, "mean_difference": -1.0, "mean_absolute_difference_as_percent_of_the_mean_size": 24.4, "mean_absolute_difference_in_changes_between_members_as_percent_of_their_mean_size": 7.5}, "r²SCAN against HSE06": {"on_each_member's_sign": {"agree": 1, "disagree": 0, "too_close_to_tell": 1}, "on_each_pair's_order": {"agree": 1, "disagree": 0}, "mean_difference": -0.45, "mean_absolute_difference_as_percent_of_the_mean_size": 11.0, "mean_absolute_difference_in_changes_between_members_as_percent_of_their_mean_size": 6.3}}}]}